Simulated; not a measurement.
{"material": "Pnma Ni₃B(010) on R-3m Ge₄As₂Te₇(0001)", "family": "metals on semiconductors and insulators", "design": {"substrate": "Ge4As2Te7", "film": "Ni3B", "fit": 1}, "method": "One abrupt interface between two stoichiometric slabs in vacuum, at 0 K, with the film strained to the substrate. Indices are on the axes of each space group's standard setting. Each crystal was relaxed beforehand in r²SCAN+rVV10 in VASP. The learned potential PET-MAD ranked its faces and endings, and with D3 chose the arrangement, and but for magnetic metals and some other magnets set the film's thinning and inner displacements and each slab's far face, which DFT holds as they are. r²SCAN+rVV10 in our DFT code (PAW, 480 eV, dipole correction) relaxed up to 6 Å on each side of the interface, and the same atoms of each slab alone, for up to three pairs of endings. The values are those of the pair with the highest work of separation less the cost of its two cuts, which is the potential's less what the bare slabs gain in DFT. Band edges are those of the unstrained bulk crystals in HSE06, plus any spin–orbit shift, lined up by the atoms' potentials in each slab's middle, and followed to the interface along any field there. The spin–orbit shifts of Ge₄As₂Te₇ are HSE06's own, on that build. They're how far the whole zone's edges move, against the mean potential, when the coupling is turned on.", "check_against_measurements": {"summary": "The barriers were compared with published measurements on 249 pairs, whatever face was measured and with a pair's two barriers related by its measured gap, and were 0.45 eV off for electrons and 0.53 for holes (root mean square), with the largest misses on wide gaps. Their differences between two substrates under one metal beat predicting none, though for electrons only narrowly without the gaps of over 5 eV, but those between two metals on one substrate didn't: they were 0.44 eV off against 0.38, though 70% of those measured at 0.2 eV or more had the right sign. The works were compared with those of 62 pairs, mostly from liquid drops on ceramics or glass and then raised by 28% (the median by which the solid metals' calculated surface energies exceed their liquids' measured surface tensions), and were 0.76 J/m² too high on average, most of all on nitrides, SiC and diamond, and their differences were worse than predicting none (1.04 against 0.54 J/m²). The dipole is unchecked. Where two metals' barriers were calculated to differ by 0.65 eV or more, the measured difference was typically a third of that, so a ranking of metals is the calculation's, and may not hold in real contacts. The 25 electron barriers that were calculated at 0.6 eV or less, with 1.5 eV or more for holes, were 0.5 eV too low on average. About a fifth of the library was added after this comparison: most of its magnets, ordered alloys and semimetals, every crystal of over 24 atoms, and those with Pr, Nd or a noble gas. Eleven electron barriers with those metals, seven of them Cr's, were then 0.77 eV off, or 0.43 without Cr on BN, which was 2.2 eV too low. Three more were stopped unfinished.", "properties": {"electron barrier": {"bar": "missed, with an error in a change of substrate of 0.63 eV, against a bar of 0.40 and 1.31 for predicting no change", "least_change_taken_as_resolved": "0.65 eV"}, "hole barrier": {"bar": "missed, with an error in a change of substrate of 0.80 eV, against a bar of 0.40 and 1.71 for predicting no change", "least_change_taken_as_resolved": "0.8 eV"}}, "failed": {"a barrier's change between two metals on one substrate": "an error of 0.44 eV, against a bar of 0.40 and 0.38 for predicting no change", "work of separation": "an error in a change of 1.04 J/m², against a bar of 0.45 and 0.54 for predicting no change"}}, "known_limit": "Against measurements of liquid metals on crystals with a gap, this method's works of separation did worse than predicting no change. They are those of ideal, clean faces, and can be many times the measured ones, above all on diamond, SiC and nitrides. Our DFT code often warns that a k-mesh, which is shifted off Γ, lacks the crystal's symmetry. For 107 bulk crystals with that warning, the HSE06 gaps were within 0.1 eV of VASP's. Its effect on the slabs is untested.", "warnings": ["Nothing tests how far the two crystals would react in time, or whether this interface could be grown. Other faces, endings or oxygen contents can give very different values."], "caution": "Some of these results are doubtful; see the notes after them.", "substrate": {"formula": "Ge4As2Te7", "space_group": "R-3m", "lattice_lengths_A": [4.142, 4.142, 70.963], "face": "(0001)", "cells_in_the_ending": 1, "outer_planes_before_relaxing": "Te, As at 1.5 Å", "on_the_relaxed_bare_face": "each element's outermost atom lies at a depth of 0.0 Å for Te, 1.5 Å for As and 5.1 Å for Ge", "hse06_gap_eV": 0.12, "r2scan_rvv10_gap_without_spin_orbit_coupling_eV": 0.11, "spin_orbit_coupling_included": true, "bare_ionisation_energy_eV": 4.51, "bare_electron_affinity_eV": 4.39}, "film": {"formula": "Ni3B", "space_group": "Pnma", "lattice_lengths_A": [5.139, 6.54, 4.328], "face": "(010)", "cells_in_the_ending": 1, "outer_planes_before_relaxing": "Ni₂, Ni₂ at 0.8 Å, Ni₂B₂ at 2.0 Å", "on_the_relaxed_bare_face": "each element's outermost atom lies at a depth of 0.0 Å for Ni and 1.9 Å for B", "note": "The lattice lengths are the unstrained crystal's, and the bare levels the strained film's.", "bare_work_function_eV": 4.88}, "fit": "4 cells of Ni₃B(010) on 6 of Ge₄As₂Te₇(0001), with [001] along [1-210], in 89.2 Å² and 206 atoms; the film is strained by +4.7% and −4.3% in the plane and −0.2% along its normal", "values": {"electron_barrier_eV": 0.22, "hole_barrier_eV": -0.09, "work_of_separation_J_per_m2": 2.79, "shortest_distance_across_A": 2.24, "interface_dipole_eV": 0.28}, "standard_errors": {"electron_barrier_eV": 0.2, "hole_barrier_eV": 0.2, "interface_dipole_eV": 0.2}, "definitions": {"electron_barrier_eV": "The substrate's conduction edge less the Fermi level.", "hole_barrier_eV": "The Fermi level less the substrate's valence edge.", "work_of_separation_J_per_m2": "The energy to part the interface into two relaxed slabs, with the film still strained.", "shortest_distance_across_A": "The shortest distance between an atom of the substrate and one of the film.", "interface_dipole_eV": "How far joining raises the film's levels against the substrate's, from where a common vacuum level puts them.", "standard_errors": "Rough allowances for tied endings, a field in a slab, charge in r²SCAN's bands or a semimetal's gap on the k-mesh. They aren't statistical, and leave out the method's own error."}, "search": ["the learned potential PET-MAD, with D3's dispersion, relaxed 48 placings of 3 pairs of endings, and has a work of separation of 2.68 J/m² for this one", "Ge₄As₂Te₇ ends, before relaxing and in one cell of its face, in Te, As at 1.5 Å", "Ni₃B ends, before relaxing and in one cell of its face, in Ni₂, Ni₂ at 0.8 Å, Ni₂B₂ at 2.0 Å"], "other_endings": ["in the same DFT with Ni₃B ending in Ni₂, Ni₂B₂ at 1.2 Å, Ni₂ at 2.5 Å, which ranks 0.65 J/m² behind: electron barrier 0.08 eV, hole barrier 0.04 eV, dipole −0.17 eV and work of separation 1.95 J/m², with a bare work function of 4.31 eV for Ni₃B and Ni–Te nearest across (its joined cell's furthest atom, of Te, moved 0.78 Å; less sure, for charge in r²SCAN's own bands)", "in the same DFT with Ni₃B ending in Ni₂B₂, Ni₂ at 1.2 Å, Ni₂ at 2.0 Å, which ranks 1.62 J/m² behind: electron barrier 0.13 eV, hole barrier −0.01 eV, dipole +0.66 eV and work of separation 1.15 J/m², with a bare work function of 5.18 eV for Ni₃B and Ni–Te nearest across (its joined cell's furthest atom, of Te, moved 0.68 Å; less sure, for charge in r²SCAN's own bands and a negative barrier)"], "bonding": "shortest distance across 2.24 Å (Ni–As, the film's atom first); contacts within 1.17 times their covalent radii and 0.7 Å of both atoms' shortest: Ni–As 4.5 per nm² at 2.24–2.40 Å, Ni–Te 30.3 per nm² at 2.45–2.87 Å", "structure": {"cell_A": [[4.142, 0.0, 0.0], [0.0, 21.524, 0.0], [0.0, 0.0, 48.0]], "symbols": "Te As Te Ge Te Ge Te Ge Te Ge Te As Te Te As Te Ge Te Ge Te Ge Te Ge Te As Te Te As Te Ge Te Ge Te Ge Te Ge Te As Te Te As Te Ge Te Ge Te Ge Te Ge Te As Te Te As Te Ge Te Ge Te Ge Te Ge Te As Te Te As Te Ge Te Ge Te Ge Te Ge Te As Te Ni Ni B B Ni Ni Ni Ni Ni Ni B B Ni Ni Ni Ni Ni Ni B B Ni Ni Ni Ni Ni Ni B B Ni Ni Ni Ni Ni Ni B B Ni Ni Ni Ni Ni Ni B B Ni Ni Ni Ni Ni Ni B B Ni Ni Ni Ni Ni Ni B B Ni Ni Ni Ni Ni Ni B B Ni Ni Ni Ni Ni Ni B B Ni Ni Ni Ni Ni Ni B B Ni Ni Ni Ni Ni Ni B B Ni Ni Ni Ni Ni Ni B B Ni Ni Ni Ni Ni Ni B B Ni Ni Ni Ni Ni Ni B B Ni Ni Ni Ni Ni Ni B B Ni Ni Ni Ni", "substrate_atoms": 78, "positions_from_the_learned_potential_A": [[0.0, 0.0, 6.86], [0.0, 2.39, 8.39], [2.08, 1.2, 10.23], [0.0, 0.0, 11.89], [0.0, 2.39, 13.69], [2.07, 1.2, 15.4], [0.0, 0.0, 17.16], [0.0, 2.39, 18.92], [2.07, 1.2, 20.64], [2.07, 3.59, 22.43], [4.12, 2.35, 24.09], [1.99, 1.06, 25.66], [1.93, 3.4, 27.4], [2.07, 3.59, 6.86], [2.07, 5.98, 8.39], [0.0, 4.78, 10.23], [2.07, 3.59, 11.89], [2.07, 5.98, 13.69], [4.14, 4.78, 15.4], [2.07, 3.59, 17.16], [2.07, 5.98, 18.92], [4.14, 4.78, 20.64], [4.14, 7.17, 22.43], [2.01, 5.96, 24.11], [4.1, 4.6, 25.82], [3.57, 6.42, 28.09], [0.0, 7.18, 6.86], [0.0, 9.57, 8.39], [2.08, 8.37, 10.23], [0.0, 7.17, 11.89], [0.0, 9.57, 13.69], [2.07, 8.37, 15.4], [0.0, 7.17, 17.16], [0.0, 9.57, 18.92], [2.07, 8.37, 20.64], [2.07, 10.76, 22.43], [4.14, 9.69, 24.17], [1.85, 8.59, 27.5], [2.21, 11.45, 27.59], [2.07, 10.76, 6.86], [2.07, 13.15, 8.39], [0.0, 11.96, 10.23], [2.07, 10.76, 11.89], [2.07, 13.15, 13.69], [4.14, 11.96, 15.4], [2.07, 10.76, 17.16], [2.07, 13.15, 18.92], [4.14, 11.96, 20.64], [4.14, 14.35, 22.43], [2.09, 13.21, 24.05], [0.18, 11.9, 25.75], [0.21, 14.4, 28.04], [0.0, 14.35, 6.86], [0.0, 16.74, 8.39], [2.08, 15.55, 10.23], [0.0, 14.35, 11.89], [0.0, 16.74, 13.69], [2.07, 15.55, 15.4], [0.0, 14.35, 17.16], [0.0, 16.74, 18.92], [2.07, 15.55, 20.64], [2.07, 17.94, 22.43], [0.07, 16.7, 24.22], [1.99, 15.46, 25.65], [3.25, 17.45, 28.06], [2.07, 17.94, 6.86], [2.07, 20.33, 8.39], [0.0, 19.13, 10.23], [2.07, 17.94, 11.89], [2.07, 20.33, 13.69], [4.14, 19.13, 15.4], [2.07, 17.94, 17.16], [2.07, 20.33, 18.92], [4.14, 19.13, 20.64], [4.14, 21.52, 22.43], [2.1, 20.37, 24.02], [1.41, 19.69, 27.54], [3.91, 0.41, 27.87], [0.2, 3.85, 41.14], [3.27, 6.54, 41.14], [0.9, 5.7, 41.0], [2.58, 8.38, 41.0], [1.26, 7.34, 40.07], [2.22, 4.65, 40.07], [0.13, 5.4, 39.12], [3.35, 8.09, 39.12], [1.22, 8.88, 37.94], [2.25, 6.19, 37.94], [0.42, 6.99, 37.91], [3.06, 4.3, 37.91], [3.37, 8.09, 36.7], [0.1, 5.39, 36.7], [2.17, 4.62, 35.89], [1.3, 7.31, 35.89], [0.18, 3.83, 34.66], [3.29, 6.52, 34.66], [1.0, 5.72, 34.66], [2.48, 8.41, 34.66], [1.3, 7.31, 33.46], [2.18, 4.61, 33.45], [0.11, 5.37, 32.67], [3.37, 8.11, 32.66], [1.25, 8.88, 31.43], [2.26, 6.19, 31.45], [0.44, 7.0, 31.52], [3.09, 4.29, 31.4], [3.47, 8.06, 30.23], [0.15, 5.44, 30.28], [2.19, 4.72, 29.41], [1.41, 7.31, 29.32], [0.2, 20.0, 41.14], [3.27, 1.16, 41.14], [0.9, 0.32, 41.0], [2.58, 3.0, 41.0], [1.26, 1.96, 40.07], [2.22, 20.79, 40.07], [0.13, 0.02, 39.12], [3.35, 2.71, 39.12], [1.22, 3.5, 37.94], [2.25, 0.81, 37.94], [0.42, 1.61, 37.91], [3.06, 20.44, 37.91], [3.37, 2.7, 36.7], [0.1, 0.01, 36.7], [2.17, 20.76, 35.89], [1.3, 1.93, 35.89], [0.18, 19.97, 34.66], [3.29, 1.14, 34.66], [1.0, 0.34, 34.66], [2.48, 3.03, 34.66], [1.3, 1.95, 33.45], [2.17, 20.77, 33.45], [0.1, 0.05, 32.67], [3.38, 2.72, 32.63], [1.23, 3.49, 31.37], [2.23, 0.84, 31.41], [0.39, 1.63, 31.41], [3.04, 20.47, 31.47], [3.37, 2.72, 30.18], [0.09, 0.02, 30.29], [2.13, 20.86, 29.33], [1.31, 1.9, 29.3], [0.2, 14.62, 41.14], [3.27, 17.3, 41.14], [0.9, 16.46, 41.0], [2.58, 19.15, 41.0], [1.26, 18.1, 40.07], [2.22, 15.41, 40.07], [0.13, 16.16, 39.12], [3.35, 18.85, 39.12], [1.22, 19.64, 37.94], [2.25, 16.95, 37.94], [0.42, 17.75, 37.91], [3.06, 15.06, 37.91], [3.37, 18.85, 36.7], [0.1, 16.16, 36.7], [2.17, 15.38, 35.89], [1.3, 18.07, 35.89], [0.18, 14.59, 34.66], [3.29, 17.28, 34.66], [1.0, 16.49, 34.66], [2.48, 19.18, 34.66], [1.3, 18.07, 33.44], [2.18, 15.39, 33.44], [0.1, 16.17, 32.62], [3.36, 18.85, 32.66], [1.21, 19.66, 31.42], [2.22, 16.96, 31.38], [0.39, 17.78, 31.42], [3.07, 15.08, 31.43], [3.32, 18.91, 30.25], [0.11, 16.2, 30.18], [2.19, 15.4, 29.24], [1.23, 18.24, 29.28], [0.2, 9.24, 41.14], [3.27, 11.92, 41.14], [0.9, 11.08, 41.0], [2.58, 13.77, 41.0], [1.26, 12.72, 40.07], [2.22, 10.03, 40.07], [0.13, 10.78, 39.12], [3.35, 13.47, 39.12], [1.22, 14.26, 37.94], [2.25, 11.57, 37.94], [0.42, 12.37, 37.91], [3.06, 9.68, 37.91], [3.37, 13.47, 36.7], [0.1, 10.78, 36.7], [2.17, 10.0, 35.89], [1.3, 12.69, 35.89], [0.18, 9.21, 34.66], [3.29, 11.9, 34.66], [1.0, 11.1, 34.66], [2.48, 13.79, 34.66], [1.3, 12.69, 33.44], [2.18, 10.02, 33.45], [0.11, 10.78, 32.63], [3.37, 13.46, 32.64], [1.24, 14.28, 31.41], [2.24, 11.54, 31.39], [0.4, 12.36, 31.39], [3.09, 9.67, 31.39], [3.37, 13.5, 30.25], [0.06, 10.76, 30.17], [2.08, 9.83, 29.36], [1.34, 12.71, 29.45]], "relaxed_positions_A": [[0.0, 0.0, 6.86], [0.0, 2.39, 8.39], [2.08, 1.2, 10.23], [0.0, 0.0, 11.89], [0.0, 2.39, 13.69], [2.07, 1.2, 15.4], [0.0, 0.0, 17.16], [0.0, 2.39, 18.92], [2.07, 1.2, 20.64], [2.07, 3.59, 22.43], [4.12, 2.37, 24.11], [1.92, 0.82, 25.78], [1.79, 3.51, 27.39], [2.07, 3.59, 6.86], [2.07, 5.98, 8.39], [0.0, 4.78, 10.23], [2.07, 3.59, 11.89], [2.07, 5.98, 13.69], [4.14, 4.78, 15.4], [2.07, 3.59, 17.16], [2.07, 5.98, 18.92], [4.14, 4.78, 20.64], [4.14, 7.17, 22.43], [2.0, 6.0, 24.09], [3.93, 4.59, 25.79], [3.39, 6.44, 28.31], [0.0, 7.18, 6.86], [0.0, 9.57, 8.39], [2.08, 8.37, 10.23], [0.0, 7.17, 11.89], [0.0, 9.57, 13.69], [2.07, 8.37, 15.4], [0.0, 7.17, 17.16], [0.0, 9.57, 18.92], [2.07, 8.37, 20.64], [2.07, 10.76, 22.43], [4.21, 9.53, 23.94], [1.21, 8.95, 27.78], [3.22, 11.85, 28.24], [2.07, 10.76, 6.86], [2.07, 13.15, 8.39], [0.0, 11.96, 10.23], [2.07, 10.76, 11.89], [2.07, 13.15, 13.69], [4.14, 11.96, 15.4], [2.07, 10.76, 17.16], [2.07, 13.15, 18.92], [4.14, 11.96, 20.64], [4.14, 14.35, 22.43], [2.08, 13.19, 24.17], [-0.87, 9.58, 26.5], [0.41, 14.77, 28.24], [0.0, 14.35, 6.86], [0.0, 16.74, 8.39], [2.08, 15.55, 10.23], [0.0, 14.35, 11.89], [0.0, 16.74, 13.69], [2.07, 15.55, 15.4], [0.0, 14.35, 17.16], [0.0, 16.74, 18.92], [2.07, 15.55, 20.64], [2.07, 17.94, 22.43], [0.05, 16.81, 24.22], [2.02, 15.44, 25.51], [3.21, 17.73, 28.22], [2.07, 17.94, 6.86], [2.07, 20.33, 8.39], [0.0, 19.13, 10.23], [2.07, 17.94, 11.89], [2.07, 20.33, 13.69], [4.14, 19.13, 15.4], [2.07, 17.94, 17.16], [2.07, 20.33, 18.92], [4.14, 19.13, 20.64], [4.14, 21.52, 22.43], [2.12, 20.32, 24.07], [1.12, 20.33, 27.59], [3.61, 0.9, 28.23], [0.21, 3.97, 41.31], [3.28, 6.66, 41.31], [0.91, 5.81, 41.17], [2.58, 8.5, 41.17], [1.26, 7.46, 40.24], [2.23, 4.76, 40.24], [0.14, 5.52, 39.29], [3.36, 8.21, 39.29], [1.23, 9.0, 38.11], [2.26, 6.31, 38.11], [0.43, 7.11, 38.08], [3.07, 4.42, 38.08], [3.38, 8.2, 36.87], [0.11, 5.51, 36.87], [2.18, 4.74, 36.06], [1.31, 7.43, 36.06], [0.19, 3.95, 34.83], [3.3, 6.64, 34.84], [1.01, 5.84, 34.84], [2.49, 8.53, 34.83], [1.31, 7.41, 33.61], [2.18, 4.74, 33.61], [0.1, 5.51, 32.8], [3.38, 8.2, 32.8], [1.23, 9.0, 31.57], [2.25, 6.3, 31.54], [0.42, 7.1, 31.6], [3.1, 4.39, 31.54], [3.41, 8.2, 30.38], [0.15, 5.5, 30.4], [2.16, 4.65, 29.52], [1.34, 7.41, 29.42], [0.21, 20.11, 41.31], [3.28, 1.28, 41.31], [0.91, 0.43, 41.17], [2.58, 3.12, 41.17], [1.26, 2.08, 40.24], [2.23, 20.91, 40.24], [0.14, 0.14, 39.29], [3.36, 2.83, 39.29], [1.23, 3.62, 38.11], [2.26, 0.93, 38.11], [0.43, 1.72, 38.08], [3.07, 20.56, 38.08], [3.38, 2.82, 36.87], [0.11, 0.13, 36.87], [2.18, 20.88, 36.06], [1.31, 2.05, 36.06], [0.19, 20.09, 34.83], [3.3, 1.26, 34.84], [1.01, 0.46, 34.84], [2.49, 3.15, 34.83], [1.32, 2.06, 33.63], [2.18, 20.89, 33.63], [0.11, 0.16, 32.85], [3.4, 2.86, 32.82], [1.27, 3.61, 31.58], [2.27, 0.97, 31.6], [0.44, 1.75, 31.64], [3.07, 20.6, 31.63], [3.47, 2.8, 30.37], [0.14, 0.18, 30.47], [2.15, 20.94, 29.54], [1.43, 2.03, 29.44], [0.21, 14.73, 41.31], [3.28, 17.42, 41.31], [0.91, 16.58, 41.17], [2.58, 19.26, 41.17], [1.26, 18.22, 40.24], [2.23, 15.53, 40.24], [0.14, 16.28, 39.29], [3.36, 18.97, 39.29], [1.23, 19.76, 38.11], [2.26, 17.07, 38.11], [0.43, 17.87, 38.08], [3.07, 15.18, 38.08], [3.38, 18.96, 36.87], [0.11, 16.27, 36.87], [2.18, 15.5, 36.06], [1.31, 18.19, 36.06], [0.19, 14.71, 34.83], [3.3, 17.4, 34.84], [1.01, 16.6, 34.84], [2.49, 19.29, 34.83], [1.31, 18.17, 33.62], [2.17, 15.5, 33.6], [0.11, 16.28, 32.77], [3.38, 19.0, 32.84], [1.22, 19.81, 31.61], [2.27, 17.1, 31.55], [0.45, 17.95, 31.65], [3.13, 15.23, 31.48], [3.32, 19.01, 30.45], [0.22, 16.52, 30.3], [2.35, 15.64, 29.45], [1.21, 18.65, 29.3], [0.21, 9.35, 41.31], [3.28, 12.04, 41.31], [0.91, 11.19, 41.17], [2.58, 13.88, 41.17], [1.26, 12.84, 40.24], [2.23, 10.15, 40.24], [0.14, 10.9, 39.29], [3.36, 13.59, 39.29], [1.23, 14.38, 38.11], [2.26, 11.69, 38.11], [0.43, 12.49, 38.08], [3.07, 9.8, 38.08], [3.38, 13.58, 36.87], [0.11, 10.89, 36.87], [2.18, 10.12, 36.06], [1.31, 12.81, 36.06], [0.19, 9.33, 34.83], [3.3, 12.02, 34.84], [1.01, 11.22, 34.84], [2.49, 13.91, 34.83], [1.31, 12.83, 33.59], [2.18, 10.11, 33.6], [0.1, 10.92, 32.8], [3.39, 13.64, 32.76], [1.24, 14.44, 31.47], [2.23, 11.7, 31.57], [0.41, 12.52, 31.57], [3.06, 9.79, 31.59], [3.33, 13.57, 30.35], [0.05, 10.88, 30.38], [2.07, 10.06, 29.52], [1.26, 12.74, 29.45]], "largest_force_eV_per_A": 0.07}, "notes_on_the_results": {"warnings": ["Spin–orbit coupling may close or invert Ge₄As₂Te₇'s gap, so its edges may be out by a few tenths of an eV.", "The Fermi level has reached r²SCAN's own valence band, whose carriers hold it back, so the barriers are less sure. The edges are read just behind the relaxed atoms.", "A negative barrier's size isn't reliable, since the edges were corrected after the charge had settled, and the k-mesh misses the band's extremum. It means that there is little or no barrier, and that the other is about the gap.", "The joined cell has rearranged, moving an atom of As in Ge₄As₂Te₇ by 2.6 Å, and another search could end elsewhere.", "The crystals have begun to react or mix, and the values include that. These atoms have lost at least half of their shortest bonds to their own crystal, and are bonded to the other: 1 Te of Ge₄As₂Te₇ (from As to Ni).", "The comparison with measurements had no search of the whole zone, and took every spin–orbit shift from r²SCAN, so it doesn't test how the edges of Ge₄As₂Te₇ are found here."]}, "run_times": ["structure search with the learned potential PET-MAD and D3 (206 atoms): 598 s on 16 vCPUs (AMD EPYC).", "r²SCAN+rVV10 potentials and edges of a bulk crystal in our DFT code (13 atoms): 8 s on 16 vCPUs (AMD EPYC).", "HSE06 band edges of a bulk crystal in our DFT code (13 atoms): 43 s on 16 vCPUs (AMD EPYC).", "r²SCAN+rVV10 relaxation of a slab in our DFT code, 8 runs (78 to 206 atoms): 70 to 3,745 s each on 16 vCPUs (AMD EPYC, Intel Xeon).", "r²SCAN+rVV10 single point of a slab in our DFT code, 3 runs (206 atoms): 299 to 478 s each on 60 vCPUs (AMD EPYC, Intel Xeon).", "r²SCAN+rVV10 single point of a slab in our DFT code, 4 runs (78 to 128 atoms): 154 to 246 s each on 16 vCPUs (AMD EPYC, Intel Xeon).", "HSE06 band edges of Ge₄As₂Te₇, at listed points and over the zone, in our DFT code (13 atoms): 103 s on 16 vCPUs (AMD EPYC).", "HSE06 band edges of Ge₄As₂Te₇ over the zone, without and with spin–orbit coupling, each started from r²SCAN, in our DFT code (13 atoms): 436 s on 16 vCPUs (Intel Xeon)."]}